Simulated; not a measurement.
{"formula": "Pt3Ga2", "space_group": "P6_3/mmc", "property": "plasma frequency and Fermi velocity", "method": {"name": "r²SCAN", "program": "The DFT code and BoltzTraP2 26.3.1", "known_error": "In our tests on 28 metals, its plasma frequencies missed the measured ones by 13% in the median and were mostly too high, most of all in the magnets Fe and FeSn, at 1.7 and 2.6 times the measured."}, "notes": ["BoltzTraP2 interpolated the bands from 912 irreducible k-points. The sums over the Fermi surface are at 300 K, without spin–orbit coupling. The plasma frequency is Drude's, unscreened. All electrons are taken to have one mean free path λ, which isn't calculated. Correlations that make electrons heavier are left out."], "values": {"plasma_frequency_eV": 2.39, "rms_fermi_velocity_1e5_m_per_s": 5.5, "resistivity_times_mean_free_path_1e-16_ohm_m2": 52.3, "lowest_plasma_frequency_eV": 2.32, "highest_plasma_frequency_eV": 2.52, "resistivity_times_mean_free_path_along_best_axis_1e-16_ohm_m2": 47.6, "resistivity_times_mean_free_path_along_worst_axis_1e-16_ohm_m2": 54.9}, "structure": {"cell": {"a": 5.435, "c": 13.072}, "sites": [["Pt", "12k", 0.1663, 0.3326, 0.0967], ["Ga", "2b", 0, 0, 0.25], ["Ga", "2c", "1/3", "2/3", 0.25], ["Ga", "4f", "1/3", "2/3", 0.5754]], "relaxed_in": "r²SCAN", "starting_structure": "a guess, made by putting other elements into another crystal's structure, and relaxing or resizing it with learned potentials"}, "ground_state": {"method": "r²SCAN", "program": "dft", "energy_above_hull_meV_per_atom": 0, "magnetic_order": "none"}, "notes_on_the_results": {"notes": ["The plasma frequency is 2.32 eV in the ab plane and 2.52 along c, with a root mean square of 2.39. On their own k-mesh, these sums have 0.12 states per eV and atom at the Fermi level.", "The resistivity times λ is 54.9 × 10⁻¹⁶ Ω m² in the ab plane and 47.6 along c, with a harmonic mean of 52.3.", "The remaining notes are on the crystal's structure and ground state.", "Spin–orbit coupling takes the ground state's density of states at the Fermi level from 0.12 to 0.15 per eV per atom."]}, "run_times": {"this_property": ["r²SCAN single point with band energies, 10 runs (20 atoms, 147 k-points): from 15 s (bands at 36 k-points) to 1.9 min (bands at 320 k-points) on 16 vCPUs, summing to 8.8 min.", "BoltzTraP2, band interpolation and Boltzmann transport, 5 runs (20 atoms, 7 bands): from 5 s (36 irreducible k-points) to 11 s (912 irreducible k-points) on 4 vCPUs (AMD EPYC), summing to 35 s.", "Together these used 2.4 vCPU-hours."]}}